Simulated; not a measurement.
{"property": "cleavage with guests", "host": "GaN", "host_structure": "wurtzite", "plane": "(1 0 -1 0)", "guest": "Si on Ga sites", "coverage": "1.51 per nm², which is 1 in 4 of the plane's own cells", "series": ["The cleavage of wurtzite GaN on (1 0 -1 0), with guests on Ga sites, 1 in 4 cells", "The cleavage of wurtzite GaN on (1 0 -1 0), with Si on Ga sites"], "definition": "The guests lie in an ordered sheet at the cut. The work of separation is the energy to part the crystal at a cut, per unit area, and so is the sum of the two new faces' energies. The rigid one moves the two sides apart with no atom relaxed, and the traction is its slope with the opening. The relaxed work's change for each guest is the guest's energy on the new face less that in the crystal, which is the segregation energy in Rice and Wang's theory of embrittlement. A negative one weakens the crystal. The number of guests is fixed, as in a fast fracture, and every cell is neutral. The relaxed work takes them from their lowest form in the crystal to their lowest on a face, and the rigid one parts the crystal as it has relaxed around them. The rigid values are those of one cut. The cut one layer further along, or one that leaves the guests on the other half, can be weaker. Other defects of the same atoms in the crystal, such as an interstitial guest beside a vacancy, weren't searched, and may be lower. The z axis is the plane's normal, so a slab's upper face is (1 0 -1 0).", "method": "r²SCAN in VASP 6.6.1 (a patched build), on 64 sites that are 11.0 Å thick, in a cell of 8.22 × 8.22 Å at 78°, with about 12.5 Å of vacuum once they're apart. The learned potential PET-MAD ranked the plane's cuts, of which r²SCAN's lowest was taken, and searched the clean faces for a reconstruction in this cell. It then relaxed the guest from the faces' outermost Ga sites, and from each sort of Ga site in the crystal, in 58 relaxations. r²SCAN relaxed the lowest forms, and every value and structure here is DFT's. In the crystal the plane's lattice and the cell's lean were held, and its height relaxed on the coarser mesh, so the traction at no opening isn't quite zero. Moments were tried with the guest in the crystal and on a face. Proposed forms in which a layer peels off were left out, since in a metastable crystal they begin another phase. So were clean faces on which the search's heat or hard shakes had put an atom on another element's site, or sunk one metal below another, which takes diffusion. The slab's middle, with 16 of its atoms, was held as in the crystal. The rest was relaxed on 8 k-points, and the energy is on 15 k-points, with Gaussian smearing of 0.1 eV and, where its faces differ, a dipole correction. A relaxation had that only if the slab has a gap and its two vacuum levels differ by over 1 eV. The closed cell has the same points in the plane, and its cut was opened by lengthening its third vector, with fewer points along that as it opens. All values are from plane waves to 600 eV and the PAW datasets Ga_h, N_GW_new and Si. Stresses were corrected for the basis's Pulay stress. Moments, parallel on each face, were tried on the atoms that lose bonds, in the rigid cut and in any low slab with a gap under 0.6 eV. A magnetic state is given if it's over 4 meV lower, so where moments are just setting in, a traction can be too high by a few per cent of the peak. PBEsol and r²SCAN+rVV10 repeated the key energies, and the traction at r²SCAN's peak, as single points on its structures, strained to their own lattices, but for r²SCAN+rVV10, which is on r²SCAN's. HSE06 repeated the relaxed work on the unstrained structures and 4 k-points, with r²SCAN's change to the finer mesh added. The other functionals had the starting moments of r²SCAN's magnetic states, and tried no others. Bader's charges are from critic2. Neighbours are listed out to 2.38 Å, or to 1.22 times the nearest one's distance if that is more, and gaps are those on the k-mesh. There is no spin–orbit coupling, zero-point motion or temperature.", "known_errors": "Values of this sort haven't been checked against measurements. In a few tests, a finer k-mesh, a thicker slab or single points in a second code, our DFT code, moved a guest's change in the relaxed work by about 0.01 eV, or under 1% of its cell's work. A harder search of 9 random cases moved none by over 0.01 eV. Those forms are included, but a face, or a guest on a site, may have a lower one too. The changes in the rigid work and the traction depend far more on the guest's form, and on how it lies to the cut: with N in AlN, two equally low forms give the first as 0.0 and −1.0 eV. ", "change_in_the_relaxed_work_eV_per_guest": {"r2SCAN": -1.68, "PBEsol": -1.26, "r2SCAN+rVV10": -1.68, "HSE06": -1.83}, "agreement_on_that_change": "The methods agree on the sign. They span 0.57 eV, or 35% of their mean size.", "change_in_the_relaxed_work_percent": {"r2SCAN": -11.0, "PBEsol": -8.6, "r2SCAN+rVV10": -9.8, "HSE06": -12.4}, "change_in_the_rigid_work_eV_per_guest": {"r2SCAN": -0.75, "PBEsol": -0.42, "r2SCAN+rVV10": -0.73}, "change_in_the_peak_traction_percent": {"r2SCAN": 0.6, "PBEsol": 1.2, "r2SCAN+rVV10": 0.7}, "agreement_on_the_traction's_change": "Every method is within 1.5 percentage points of zero.", "relaxed_work_of_separation_J_per_m2": {"with_guests": {"r2SCAN": 3.31, "PBEsol": 3.24, "r2SCAN+rVV10": 3.72, "HSE06": 3.14}, "clean": {"r2SCAN": 3.71, "PBEsol": 3.55, "r2SCAN+rVV10": 4.13, "HSE06": 3.58}}, "peak_traction_GPa": {"with_guests": {"r2SCAN": 37.6, "PBEsol": 36.5, "r2SCAN+rVV10": 38.8}, "clean": {"r2SCAN": 37.4, "PBEsol": 36.0, "r2SCAN+rVV10": 38.6}}, "cut": {"bonds_broken_in_the_cell": "8 Ga–N of 1.95 Å", "outermost_atoms": "4 Ga + 4 N on both faces", "gap_between_its_atomic_planes_ang": 1.84}, "perfect_crystal_r2SCAN": {"space_group": "P6_3mc (186)", "conventional_cell_to_which_the_indices_refer": {"a_ang": 3.187, "c_ang": 5.192, "gamma": 120.0}, "gap_eV": 2.31, "atoms": [{"element": "Ga", "neighbours_ang": "4 N at 1.950", "bader_charge_e": 1.63}, {"element": "N", "neighbours_ang": "4 Ga at 1.950", "bader_charge_e": -1.63}]}, "guest_in_the_crystal_r2SCAN": {"distance_from_the_cut's_middle_ang": 0.92, "neighbours_ang": "4 N at 1.782", "bader_charge_e": 3.02, "expansion_along_the_normal_ang": 0.0, "gap_eV": 0.0, "starts_on_the_coarser_mesh": [{"start": "one of the search's", "ended": "as the one given"}, {"start": "a shake of the best", "energy_eV": 0.0}], "structure": {"cell_ang": [[6.375, -5.192, 0.0], [6.375, 5.192, 0.0], [0.0, 0.0, 11.038]], "atoms_ang": ["Ga 0.000 0.019 0.927", "N 0.000 -1.931 0.909", "Ga 1.587 -2.597 1.841", "N 1.583 -4.563 1.830", "Ga 1.594 -0.004 3.683", "N 1.598 -1.960 3.682", "Ga 3.197 -2.598 4.598", "N 3.186 -4.555 4.600", "Ga 3.190 -0.002 6.440", "N 3.204 -1.961 6.460", "Ga 4.801 -2.608 7.359", "N 4.784 -4.553 7.358", "Ga 4.799 -0.001 9.208", "N 4.916 -2.011 9.280", "N 6.375 -4.386 10.117", "Ga 3.189 -0.004 0.925", "N 3.186 -1.958 0.919", "Ga 4.774 -2.604 1.822", "N 4.780 -4.551 1.836", "Ga 4.784 0.001 3.679", "N 4.794 -1.957 3.654", "Ga 6.375 -2.601 4.591", "N 6.375 -4.555 4.597", "Ga 6.375 0.001 6.437", "N 6.375 -1.955 6.436", "Ga 7.948 -2.608 7.359", "N 7.966 -4.553 7.358", "Ga 7.951 -0.001 9.208", "N 7.833 -2.011 9.280", "Ga 9.559 -2.603 10.133", "N 9.572 -4.560 10.116", "Ga 6.375 0.001 0.898", "N 6.375 -2.009 0.758", "Ga 7.975 -2.604 1.822", "N 7.970 -4.551 1.836", "Ga 7.965 0.001 3.679", "N 7.956 -1.957 3.654", "Ga 9.553 -2.598 4.598", "N 9.563 -4.555 4.600", "Ga 9.560 -0.002 6.440", "N 9.546 -1.961 6.460", "Ga 11.154 -2.600 7.363", "N 11.156 -4.566 7.373", "Ga 11.147 0.022 9.193", "N 11.143 -1.931 9.206", "Ga 12.750 -2.584 10.117", "N 12.750 -4.531 10.116", "Ga 9.560 -0.004 0.925", "N 9.563 -1.958 0.919", "Ga 11.162 -2.597 1.841", "N 11.167 -4.563 1.830", "Ga 11.155 -0.004 3.683", "N 11.152 -1.960 3.682", "Ga 12.750 -2.599 4.601", "N 12.750 -4.553 4.601", "Ga 12.750 -0.009 6.433", "N 12.750 -1.964 6.447", "Ga 14.345 -2.600 7.363", "N 14.343 -4.566 7.373", "Ga 14.352 0.022 9.193", "N 14.356 -1.931 9.206", "Ga 15.940 -2.603 10.133", "N 15.927 -4.560 10.116", "Si 6.375 -2.598 10.118"]}}, "guest_on_a_face_r2SCAN": {"face": "upper", "height_over_the_host's_outermost_atom_ang": -1.07, "neighbours_ang": "1 N at 1.693, 1 N at 1.730, 1 N at 1.818, 1 N at 1.830", "bader_charge_e": 3.05, "moment_muB": 0.0, "slab_gap_eV": 0.32, "ionisation_energy_of_the_highest_filled_level_which_may_be_a_surface_state_eV": {"upper_face": 4.44, "lower_face": 4.19}, "moment_muB_per_cell": 1.0, "starts_on_the_coarser_mesh": [{"start": "one of the search's", "energy_eV": 0.33, "face": "upper", "height_over_the_host's_outermost_atom_ang": -0.88, "neighbours_ang": "2 N at 1.715, 1 N at 1.813, 1 N at 1.825"}, {"start": "a trial of moments", "energy_eV": 0.19, "face": "upper", "height_over_the_host's_outermost_atom_ang": -0.87, "neighbours_ang": "2 N at 1.713, 1 N at 1.815, 1 N at 1.825", "moment_muB": 0.0}, {"start": "a shake of the best", "ended": "as the one given"}, {"start": "the parted crystal", "energy_eV": 0.89, "face": "upper", "height_over_the_host's_outermost_atom_ang": -0.03, "neighbours_ang": "1 N at 1.692, 2 N at 1.820", "moment_muB": 0.23}], "structure": {"cell_ang": [[6.375, -5.192, 0.0], [6.375, 5.192, 0.0], [0.0, 0.0, 21.7]], "atoms_ang": ["Ga 0.000 -0.168 6.524", "N 0.001 -1.964 6.284", "Ga 1.594 -2.587 7.080", "N 1.593 -4.538 7.157", "Ga 1.590 -0.028 9.059", "N 1.594 -1.972 9.023", "Ga 3.187 -2.597 9.930", "N 3.187 -4.552 9.930", "Ga 3.187 -0.001 11.771", "N 3.187 -1.956 11.771", "Ga 4.787 -2.619 12.618", "N 4.780 -4.553 12.680", "N 4.786 -1.770 14.510", "Ga 6.392 -2.674 15.144", "N 6.388 -4.474 15.371", "Ga 3.186 -0.169 6.521", "N 3.187 -1.965 6.283", "Ga 4.781 -2.587 7.079", "N 4.781 -4.537 7.154", "Ga 4.781 -0.026 9.049", "N 4.780 -1.970 9.022", "Ga 6.375 -2.597 9.930", "N 6.375 -4.552 9.930", "Ga 6.375 -0.001 11.771", "N 6.375 -1.956 11.771", "Ga 7.988 -2.613 12.680", "N 7.970 -4.559 12.653", "Ga 7.973 0.001 14.579", "N 8.014 -1.937 14.540", "Ga 9.591 -2.696 15.572", "N 9.696 -4.589 15.196", "Ga 6.376 -0.169 6.521", "N 6.375 -1.965 6.284", "Ga 7.968 -2.587 7.080", "N 7.969 -4.538 7.157", "Ga 7.971 -0.029 9.058", "N 7.968 -1.972 9.022", "Ga 9.562 -2.597 9.930", "N 9.562 -4.552 9.930", "Ga 9.562 -0.001 11.771", "N 9.562 -1.956 11.771", "Ga 11.134 -2.588 12.696", "N 11.158 -4.600 12.753", "Ga 11.155 0.025 14.636", "N 11.138 -1.915 14.547", "Ga 12.710 -2.751 15.131", "N 12.616 -4.589 15.202", "Ga 9.562 -0.168 6.523", "N 9.561 -1.964 6.283", "Ga 11.156 -2.585 7.078", "N 11.156 -4.537 7.151", "Ga 11.156 -0.027 9.057", "N 11.156 -1.972 9.020", "Ga 12.749 -2.597 9.930", "N 12.749 -4.552 9.930", "Ga 12.749 -0.001 11.771", "N 12.749 -1.956 11.771", "Ga 14.337 -2.613 12.643", "N 14.341 -4.556 12.660", "Ga 14.362 0.059 14.578", "N 14.310 -1.914 14.550", "Ga 15.943 -2.667 15.139", "N 15.920 -4.463 15.360", "Si 4.761 0.047 14.500"]}}, "clean_slab_r2SCAN": {"slab_gap_eV": 1.92, "ionisation_energy_of_the_highest_filled_level_which_may_be_a_surface_state_eV": 5.81, "largest_move_from_the_crystal's_sites_ang": 0.32}, "rigid_opening_with_guests_r2SCAN": {"columns": ["opening_ang", "energy_J_per_m2", "traction_GPa", "gap_eV", "largest_moment_muB"], "rows": ["0 | 0.0 | 0.21 | 0.0 | –", "0.25 | 0.504 | 33.2 | 0.0 | –", "0.45 | 1.229 | 37.6 | 0.0 | –", "0.65 | 1.957 | 34.9 | 0.0 | –", "0.9 | 2.75 | 27.7 | 0.0 | –", "1.4 | 3.733 | 13.4 | 0.0 | 0.2", "2.2 | 4.338 | 3.95 | 0.0 | 0.22", "apart | 4.598 | – | 0.0 | 0.21"]}, "rigid_opening_clean_r2SCAN": {"columns": ["opening_ang", "energy_J_per_m2", "traction_GPa", "gap_eV"], "rows": ["0 | 0.0 | 0.19 | 2.31", "0.25 | 0.491 | 32.5 | 2.12", "0.45 | 1.204 | 37.4 | 1.92", "0.65 | 1.931 | 35.0 | 1.71", "0.9 | 2.73 | 28.5 | 1.45", "1.4 | 3.792 | 15.0 | 1.02", "2.2 | 4.479 | 4.8 | 0.72", "apart | 4.778 | – | 0.74"]}, "run_times": ["r²SCAN relaxation of the crystal, in VASP (4 atoms): 266 s on 16 vCPUs (AMD EPYC).", "a search of cuts and their faces on the learned potential PET-MAD (16 atoms): 116 s on 16 vCPUs (AMD EPYC).", "r²SCAN relaxation of a slab, in VASP (16 atoms): 957 s on 16 vCPUs (AMD EPYC).", "r²SCAN relaxation of a slab, from a shake, in VASP (16 atoms): 682 s on 16 vCPUs (AMD EPYC).", "a search of faces in a wider cell on the learned potential PET-MAD (64 atoms): 796 s on 16 vCPUs (AMD EPYC).", "r²SCAN relaxation of a slab, in VASP, 6 runs (64 atoms): 1,325 to 6,294 s each on 32 vCPUs (AMD EPYC).", "r²SCAN relaxation of a slab, from a shake, in VASP, 2 runs (64 atoms): 5,684 to 12,192 s each on 32 vCPUs (AMD EPYC).", "a search of a guest's sites on the learned potential PET-MAD (64 atoms): 415 s on 16 vCPUs (AMD EPYC).", "r²SCAN single point of the closed cell, in VASP, 5 runs (64 atoms): 354 to 1,765 s each on 32 vCPUs (AMD EPYC, Intel Xeon).", "r²SCAN single point of a slab, in VASP, 6 runs (64 atoms): 1,349 to 6,171 s each on 32 vCPUs (AMD EPYC, Intel Xeon).", "r²SCAN single point of a partly opened cut, in VASP, 12 runs (64 atoms): 931 to 9,504 s each on 32 vCPUs (AMD EPYC, Intel Xeon).", "PBEsol relaxation of the crystal, in VASP (4 atoms): 34 s on 16 vCPUs (AMD EPYC).", "PBEsol single point of the closed cell, in VASP, 2 runs (64 atoms): 658 to 679 s each on 32 vCPUs (AMD EPYC, Intel Xeon).", "PBEsol single point of a slab, in VASP, 5 runs (64 atoms): 1,044 to 2,930 s each on 32 vCPUs (AMD EPYC, Intel Xeon).", "PBEsol single point of a partly opened cut, in VASP, 2 runs (64 atoms): 614 to 742 s each on 32 vCPUs (AMD EPYC).", "r²SCAN+rVV10 single point of the closed cell, in VASP, 2 runs (64 atoms): 1,183 to 1,768 s each on 32 vCPUs (AMD EPYC).", "r²SCAN+rVV10 single point of a slab, in VASP, 4 runs (64 atoms): 1,398 to 4,742 s each on 32 vCPUs (AMD EPYC, Intel Xeon).", "r²SCAN+rVV10 single point of a partly opened cut, in VASP, 2 runs (64 atoms): 1,674 to 2,980 s each on 32 vCPUs (AMD EPYC, Intel Xeon).", "HSE06 single point of the closed cell, in VASP, 2 runs (64 atoms): 3,674 to 3,722 s each on 32 vCPUs (AMD EPYC, Intel Xeon).", "HSE06 single point of a slab, in VASP, 2 runs (64 atoms): 10,898 to 22,833 s each on 32 vCPUs (AMD EPYC).", "r²SCAN trial of moments, in VASP, 2 runs (64 atoms): 1,254 to 3,958 s each on 32 vCPUs (AMD EPYC, Intel Xeon).", "r²SCAN relaxation of the crystal with its guest, in VASP (64 atoms): 1,969 s on 32 vCPUs (Intel Xeon).", "r²SCAN relaxation of the crystal with its guest, from a shake, in VASP (64 atoms): 4,558 s on 32 vCPUs (AMD EPYC)."]}